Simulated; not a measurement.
{"property": "the binding of an adsorbed atom to a step, and its effect on the step's energy", "crystal": "fcc Pt", "terrace": "(111)", "step": "the B step (close-packed, with a triangular microfacet)", "guest": "H", "series": ["Adsorbed atoms at the B step (close-packed, with a triangular microfacet) on Pt(111), by the guest", "H adsorbed at steps, by the surface and its step"], "method": "Plane-wave PAW DFT in VASP 6.6.1, in r²SCAN+rVV10, PBEsol and RPBE, with the datasets H and Pt (made for PBE), a cutoff of 400 eV and 0.3 eV of first-order Methfessel–Paxton smearing, from which the energies are extrapolated to none. In rVV10, b is 11.95. PBEsol relaxed the atoms, keeping their symmetry, until no force passed 0.020 eV/Å, with rough real-space projectors and 8 k-points in the whole zone. Each method's energy is a single point on that structure, stretched to the method's own bulk lattice, on 16 k-points in PBEsol and as dense a mesh in the others. The runs have no spin. There is no spin–orbit, zero-point or thermal term. No reconstruction was tried, though some real faces and edges have one. The slab is a (332) vicinal face of 81 atoms, about 5 layers thick with its lowest 39 atoms held, whose terraces are 12.8 Å wide. It has one guest in each 8.3 Å along the steps. All sites share that cell and k-mesh, and the single points have a dipole correction.", "definitions": "The guest was relaxed from 4 hollow, bridge and top sites in the terrace's middle, and from 8 at the step: the hollows beside its edge or its foot, which is the lower terrace's first bare row, and the edge's bridges and tops. Starts that ended alike are listed once, and one that slid to a repeat of a terrace's site nearer to a step is left out, though it can lie lower. Up to five sites at each place, within 0.15 eV of its lowest, then had each method's single point. No vibrations were calculated, so some sites may be saddles. Sites under the surface, at kinks or in place of a host's atom weren't tried, and may lie lower. The binding is the lowest energy in the terrace's middle less the lowest at the step, so a positive one means that the guest gathers at steps. The ratio of occupancies is the Boltzmann factor of that alone, for dilute guests in equilibrium. The change in the step's energy is for moving one guest from the terraces to each 8.3 Å of step. Distances are PBEsol's, with the edge and the terrace's plane taken at the unrelaxed sites, and neighbours' coordinates are along the step, across it towards the lower terrace, and up from the terrace. A change in the work function is from the clean slab's, is converged only to about 0.04 eV, and is left out where a run's density hadn't settled enough for that.", "known_errors": "This method missed our check against 30 observations of whether a guest gathers at steps, which asked it to beat always guessing steps. The sign of r²SCAN+rVV10's binding was right in 27 of the 29 that it was run on, and PBEsol's and RPBE's in 28 of 30, exactly as many as by that guess. Every wrong sign was that of a binding within about 0.06 eV of zero, and r²SCAN+rVV10's for Fe in Pt compared unlike magnetic states. The test is weak: only two of the observed guests stay on terraces, several were seen as rows and not as single atoms, and it doesn't test the binding's size. Those counts are for our usual k-mesh. On a denser one, r²SCAN+rVV10's binding of S on Cu(100) goes from just under zero to 0.02 eV, which makes that sign wrong too. The cell's size is the largest numerical error that we found. In PBEsol tests of guests on Cu, Mo and Ru, terraces about 1.5 times as wide moved the binding by 0.01 to 0.12 eV, which is 5 to 40% of those over 0.1 eV. From five to seven layers, that of Cu in Mo ranged from 0.30 to 0.35 eV. From five to eight, that of In in Cu fell from 0.13 to 0.09 eV, though on a denser k-mesh only from 0.11 to 0.10. Denser meshes moved four guests' bindings by at most 0.02 eV (17%), but that of S on a thinner slab of Cu(100) from 0.03 to 0.06 eV. For 40 guests on Cu and Ag that we chose for their sensitivity to the mesh, one 1.4 times as dense each way as our usual one moved the bindings by a median of 0.03 eV and by at most 0.05 eV, and those over 0.1 eV by 4 to 30%. On Al, a mesh 1.7 times as dense each way as our usual one moved them by up to 0.05 eV, which took that of Ag from 0.25 to 0.20 eV (20%). Relaxing in each method moved those of In and O on Cu, which have no spin, by under 0.01 eV (5%). In r²SCAN+rVV10 it lowered that of Mo in Cu, whose moment differs between methods, by 0.03 eV (19%). Randomly moved starts found no lower site in four cases.", "binding_to_the_step_eV": {"r²SCAN+rVV10": -0.06, "PBEsol": 0.04, "RPBE": -0.01}, "agreement": "Its sign is too close to tell in at least one method, which is within 0.05 eV of zero.", "lowest_at_the_step": {"r²SCAN+rVV10": "site 5, or site 6, within 0.05 eV", "PBEsol": "site 5, or site 6, within 0.05 eV", "RPBE": "site 6, or site 5, within 0.05 eV"}, "check_of_the_k_mesh": "On the relaxations' mesh, which is about 1.5 times as coarse each way, PBEsol's binding changes by -13 meV (30%), and its energies relative to the terrace by up to 19 meV. The values' own mesh usually errs by much less.", "log10_of_the_ratio_of_the_best_step_site's_occupancy_to_the_best_terrace_site's": {"25 °C": {"r²SCAN+rVV10": -1.0, "PBEsol": 0.7, "RPBE": -0.2}, "200 °C": {"r²SCAN+rVV10": -0.7, "PBEsol": 0.5, "RPBE": -0.1}, "400 °C": {"r²SCAN+rVV10": -0.5, "PBEsol": 0.3, "RPBE": -0.1}}, "change_in_the_step's_energy_at_this_coverage_meV_per_ang": {"r²SCAN+rVV10": 7, "PBEsol": -5, "RPBE": 2}, "clean_step_energy_from_thicker_slabs_meV_per_ang": {"r²SCAN+rVV10": 89, "PBEsol": 101, "RPBE": 55}, "sites": [{"site": 1, "place": "on the terrace, in an fcc hollow", "nearest_atoms": "3 Pt of the terrace at 1.82 to 1.88 Å", "above_the_terrace's_plane_ang": 0.95, "energy_relative_to_the_lowest_on_the_terrace_eV": {"r²SCAN+rVV10": 0.1, "PBEsol": 0.0, "RPBE": 0.07}, "change_in_the_work_function_eV": {"PBEsol": -0.02}}, {"site": 2, "place": "on the terrace", "nearest_atoms": "1 Pt of the terrace at 1.55 Å", "above_the_terrace's_plane_ang": 1.66, "energy_relative_to_the_lowest_on_the_terrace_eV": {"r²SCAN+rVV10": 0.0, "PBEsol": 0.0, "RPBE": 0.0}, "change_in_the_work_function_eV": {"PBEsol": -0.06}, "neighbours_from_the_guest_ang": ["Pt 0.00 -0.03 -1.55", "Pt 1.39 -2.35 -1.62", "Pt -1.39 -2.35 -1.62", "Pt 1.39 2.30 -1.69", "Pt -1.39 2.30 -1.69", "Pt 2.77 -0.02 -1.67", "Pt -2.77 -0.02 -1.67"]}, {"site": 3, "place": "on the terrace, in an hcp hollow", "nearest_atoms": "3 Pt of the terrace at 1.84 to 1.87 Å", "above_the_terrace's_plane_ang": 0.98, "energy_relative_to_the_lowest_on_the_terrace_eV": {"r²SCAN+rVV10": 0.15, "PBEsol": 0.04, "RPBE": 0.11}, "change_in_the_work_function_eV": {"PBEsol": -0.02}}, {"site": 4, "place": "on the terrace", "nearest_atoms": "2 Pt of the terrace at 1.76 Å", "above_the_terrace's_plane_ang": 1.13, "energy_relative_to_the_lowest_on_the_terrace_eV": {"r²SCAN+rVV10": 0.14, "PBEsol": 0.05, "RPBE": 0.11}, "change_in_the_work_function_eV": {"PBEsol": -0.02}}, {"site": 5, "place": "at the step, in an fcc hollow", "nearest_atoms": "2 Pt of the edge at 1.84 Å and 1 Pt of the terrace at 1.91 Å", "beyond_the_edge_ang": -0.84, "above_the_edge_ang": 0.85, "energy_relative_to_the_lowest_on_the_terrace_eV": {"r²SCAN+rVV10": 0.06, "PBEsol": -0.04, "RPBE": 0.03}, "change_in_the_work_function_eV": {"PBEsol": -0.01}, "neighbours_from_the_guest_ang": ["Pt 1.44 0.62 -0.97", "Pt -1.44 0.62 -0.97", "Pt 0.00 -1.72 -0.84"]}, {"site": 6, "place": "at the step", "nearest_atoms": "2 Pt of the edge at 1.74 Å", "beyond_the_edge_ang": 0.15, "above_the_edge_ang": 0.88, "energy_relative_to_the_lowest_on_the_terrace_eV": {"r²SCAN+rVV10": 0.07, "PBEsol": -0.04, "RPBE": 0.01}, "change_in_the_work_function_eV": {"PBEsol": 0.05}}, {"site": 7, "place": "at the step, in an hcp hollow", "nearest_atoms": "1 Pt of the edge at 1.84 Å and 2 Pt of the terrace at 1.87 Å", "beyond_the_edge_ang": -1.72, "above_the_edge_ang": 0.93, "energy_relative_to_the_lowest_on_the_terrace_eV": {"r²SCAN+rVV10": 0.15, "PBEsol": 0.04, "RPBE": 0.12}, "change_in_the_work_function_eV": {"PBEsol": -0.02}}, {"site": 8, "place": "at the step", "nearest_atoms": "2 Pt of the edge at 1.83 Å and 1 Pt of the foot at 1.92 Å", "beyond_the_edge_ang": 0.9, "above_the_edge_ang": -0.22, "energy_relative_to_the_lowest_on_the_terrace_eV": {"r²SCAN+rVV10": 0.16, "PBEsol": 0.06, "RPBE": 0.12}, "change_in_the_work_function_eV": {"PBEsol": 0.0}}, {"site": 9, "place": "at the step", "nearest_atoms": "1 Pt of the edge at 1.57 Å", "beyond_the_edge_ang": 0.45, "above_the_edge_ang": 1.39, "energy_relative_to_the_lowest_on_the_terrace_eV": {"r²SCAN+rVV10": 0.12, "PBEsol": 0.09, "RPBE": 0.08}, "change_in_the_work_function_eV": {"PBEsol": 0.07}}, {"site": 10, "place": "at the step, in an fcc hollow", "nearest_atoms": "2 Pt of the terrace at 1.84 Å and 1 Pt of the foot at 1.87 Å", "beyond_the_edge_ang": 2.61, "above_the_edge_ang": -1.26, "energy_above_this_place's_lowest_in_the_relaxations_eV": {"PBEsol": 0.13}}, {"site": 11, "place": "at the step, in an hcp hollow", "nearest_atoms": "1 Pt of the terrace at 1.75 Å and 2 Pt of the foot at 1.97 Å", "beyond_the_edge_ang": 1.92, "above_the_edge_ang": -1.12, "energy_above_this_place's_lowest_in_the_relaxations_eV": {"PBEsol": 0.28}}, {"site": 12, "place": "at the step", "nearest_atoms": "1 Pt of the edge at 1.81 Å and 2 Pt of the foot at 1.93 Å", "beyond_the_edge_ang": 1.38, "above_the_edge_ang": -0.86, "energy_above_this_place's_lowest_in_the_relaxations_eV": {"PBEsol": 0.29}}], "clean_slab_in_PBEsol": {"work_function_eV": 5.62, "atom_of_the_terrace": {"neighbours_within_3.3_ang": 9, "filled_d_states'_centre_relative_to_the_Fermi_level_eV": -2.84}, "atom_of_the_foot": {"neighbours_within_3.3_ang": 11, "filled_d_states'_centre_relative_to_the_Fermi_level_eV": -3.02}, "atom_of_the_edge": {"neighbours_within_3.3_ang": 7, "filled_d_states'_centre_relative_to_the_Fermi_level_eV": -2.65}}, "bulk_lattices_ang": {"r²SCAN+rVV10": {"a": 3.935}, "PBEsol": {"a": 3.917}, "RPBE": {"a": 3.991}}, "doubts": ["This metal is nearly magnetic, and spin wasn't tried, so r²SCAN+rVV10's values may not be of its lowest state.", "Some of these results are doubtful; see the notes after them."], "notes_on_the_results": {"doubts": ["The single points leave forces of up to 0.55 eV/Å in RPBE, so relaxing further in that method would change the energy more than usual."]}, "run_times": ["r²SCAN+rVV10 fit of a bulk lattice, in VASP (1 atoms): 153 s on 16 vCPUs (AMD EPYC).", "PBEsol fit of a bulk lattice, in VASP (1 atoms): 38 s on 16 vCPUs (AMD EPYC).", "RPBE fit of a bulk lattice, in VASP (1 atoms): 43 s on 16 vCPUs (AMD EPYC).", "PBEsol relaxation of a slab, in VASP (27 atoms): 990 s on 16 vCPUs (AMD EPYC).", "PBEsol relaxation of a slab, in VASP, 12 runs (82 atoms): 501 to 1,491 s each on 32 vCPUs (AMD EPYC, Intel Xeon).", "PBEsol relaxation of a slab, in VASP, which ended unfinished, 2 runs (82 atoms): 1,865 to 2,182 s each on 32 vCPUs (AMD EPYC).", "PBEsol single point of a slab, in VASP, 10 runs (81 to 82 atoms): 789 to 1,715 s each on 32 vCPUs (AMD EPYC, Intel Xeon).", "r²SCAN+rVV10 single point of a slab, in VASP, 9 runs (82 atoms): 1,282 to 2,908 s each on 32 vCPUs (AMD EPYC, Intel Xeon).", "RPBE single point of a slab, in VASP, 9 runs (82 atoms): 1,050 to 2,225 s each on 32 vCPUs (AMD EPYC, Intel Xeon)."]}